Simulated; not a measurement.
{"series": "Adsorption of SiH2(NHtBu)2 on the hydroxylated (100) faces of Si and Ge", "what_changes": "the share of Ge", "about": "These values are gathered from the members' own records, and the series may have further members that aren't given here. A pair of members is compared in the methods that have both. The methods disagree on it if two put it in opposite orders, each by more than any stated margin, and it's otherwise too close to tell if one is within that margin. Signs are counted likewise. A percentage is null where the mean size is within the margin. Agreement between methods doesn't show that they're right.", "quantities": [{"quantity": "adsorption energy, in eV", "methods_and_checks": ["Plane-wave PAW DFT, with one adsorbate in a periodic slab's cell. A learned potential proposed the poses, r²SCAN+rVV10 relaxed the best, and the other functionals took its lowest structure, which they relaxed again on metals and left as it was elsewhere, so another form may be lower in them. Each value is for the lowest structure found in which the adsorbate stays whole, counted from the clean slab and the free adsorbate, and is negative for binding. A member that reacted in every start, or in effect in its lowest structure, is missing. Reactions weren't searched for and no barrier was calculated, so a member with no remark on a lower product may be only metastable too. Members can also differ in their cell, as each one's coverage shows, and unlike surfaces in their slab's thickness and in how fully they're ended."], "members": [{"member": "Si(100)-(2×1), with one OH and one H on each dimer, and every OH on the same side of the row", "note": "0.4 per nm²; hydrogen-bonded; counted from a metastable form of the clean slab; its class is unchecked against measurements", "r²SCAN+rVV10": -0.98, "rev-vdW-DF2": -0.95, "RPBE-D3": -0.94, "HSE06-D3": -1.03, "ωB97M-V": -0.96}, {"member": "Si₀.₅Ge₀.₅(100), with OH on each dimer's Si and H on its Ge, on alternate sides of the row", "note": "0.4 per nm²; hydrogen-bonded; its class is unchecked against measurements", "r²SCAN+rVV10": -1.05, "rev-vdW-DF2": -0.99, "RPBE-D3": -0.97, "HSE06-D3": -1.12, "ωB97M-V": -1.02}, {"member": "Ge(100)-(2×1), with one OH and one H on each dimer, and every OH on the same side of the row", "note": "0.4 per nm²; hydrogen-bonded; the search also met a lower product of a reaction, at -1.60 eV in r²SCAN+rVV10; its class is unchecked against measurements", "r²SCAN+rVV10": -0.98, "rev-vdW-DF2": -0.93, "RPBE-D3": -0.9, "HSE06-D3": -1.05, "ωB97M-V": -0.98}], "agreement": {"margin": 0.05, "all methods": {"on_each_member's_sign": {"agree": 3, "disagree": 0}, "on_each_pair's_order": {"agree": 0, "disagree": 0, "too_close_to_tell": 3}}, "rev-vdW-DF2 against r²SCAN+rVV10": {"on_each_member's_sign": {"agree": 3, "disagree": 0}, "on_each_pair's_order": {"agree": 1, "disagree": 0, "too_close_to_tell": 2}, "mean_difference": 0.0467, "mean_absolute_difference_as_percent_of_the_mean_size": 4.7, "mean_absolute_difference_in_changes_between_members_as_percent_of_their_mean_size": null}, "RPBE-D3 against r²SCAN+rVV10": {"on_each_member's_sign": {"agree": 3, "disagree": 0}, "on_each_pair's_order": {"agree": 1, "disagree": 0, "too_close_to_tell": 2}, "mean_difference": 0.0667, "mean_absolute_difference_as_percent_of_the_mean_size": 6.6, "mean_absolute_difference_in_changes_between_members_as_percent_of_their_mean_size": null}, "HSE06-D3 against r²SCAN+rVV10": {"on_each_member's_sign": {"agree": 3, "disagree": 0}, "on_each_pair's_order": {"agree": 2, "disagree": 0, "too_close_to_tell": 1}, "mean_difference": -0.0633, "mean_absolute_difference_as_percent_of_the_mean_size": 6.3, "mean_absolute_difference_in_changes_between_members_as_percent_of_their_mean_size": null}, "ωB97M-V against r²SCAN+rVV10": {"on_each_member's_sign": {"agree": 3, "disagree": 0}, "on_each_pair's_order": {"agree": 1, "disagree": 0, "too_close_to_tell": 2}, "mean_difference": 0.0167, "mean_absolute_difference_as_percent_of_the_mean_size": 1.7, "mean_absolute_difference_in_changes_between_members_as_percent_of_their_mean_size": null}}}]}